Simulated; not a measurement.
{"series": "Adsorption of the compounds MCl4 on fluorinated β-Ga₂O₃(010), with 2.9 terminal F and 8.7 bridging F per nm², beyond DFT", "what_changes": "the central atom M", "about": "These values are gathered from the members' own records, and the series may have further members that aren't given here. A pair of members is compared in the methods that have both. The methods disagree on it if two put it in opposite orders, each by more than any stated margin, and it's otherwise too close to tell if one is within that margin. Signs are counted likewise. A percentage is null where the mean size is within the margin. Agreement between methods doesn't show that they're right.", "quantities": [{"quantity": "adsorption energy, in eV", "methods_and_checks": ["Plane-wave PAW DFT, with one adsorbate in a periodic slab's cell. A learned potential proposed the poses, r²SCAN+rVV10 relaxed the best, and the other functionals took its lowest structure, which they relaxed again on metals and left as it was elsewhere, so another form may be lower in them. Each value is for the lowest structure found in which the adsorbate stays whole, counted from the clean slab and the free adsorbate, and is negative for binding. A member that reacted in every start, or in effect in its lowest structure, is missing. Reactions weren't searched for and no barrier was calculated, so a member with no remark on a lower product may be only metastable too. Members can also differ in their cell, as each one's coverage shows, and unlike surfaces in their slab's thickness and in how fully they're ended. The methods beyond DFT are single points on r²SCAN+rVV10's structures. The RPA takes the whole slab and PBEsol's orbitals, and rSE adds renormalised single excitations. A CCSD(T)-corrected value is RPA+rSE's on the slab, or failing that r²SCAN+rVV10's, plus CCSD(T)'s difference from it on a capped cluster."], "members": [{"member": "SiCl4", "note": "0.7 per nm²; Si bonded to the surface's F at 1.81 Å; counted from a metastable form of the clean slab; the search also met a lower product of a reaction, at -1.71 eV in r²SCAN+rVV10; in r²SCAN+rVV10 its class is unchecked against measurements; in RPA+rSE its class is unchecked against measurements", "RPA+rSE": -0.66, "RPA": -0.4, "r²SCAN+rVV10": -0.78, "rev-vdW-DF2": -0.53, "RPBE-D3": -0.16, "HSE06-D3": -0.72, "ωB97M-V": -0.73}, {"member": "TiCl4", "note": "0.7 per nm²; Ti bonded to the surface's F at 2.00 Å; counted from a metastable form of the clean slab; in r²SCAN+rVV10 its class is unchecked against measurements; in RPA+rSE its class is unchecked against measurements", "RPA+rSE": -1.55, "RPA": -1.19, "r²SCAN+rVV10": -1.5, "rev-vdW-DF2": -1.15, "RPBE-D3": -0.86, "HSE06-D3": -1.47, "ωB97M-V": -1.44}, {"member": "HfCl4", "note": "0.7 per nm²; Hf bonded to the surface's F at 2.16 Å, with 1 Ga–F bond of the slab opened; counted from a metastable form of the clean slab; the search also met a lower product of a reaction, at -2.49 eV in r²SCAN+rVV10; in r²SCAN+rVV10 its class is unchecked against measurements; in RPA+rSE its class is unchecked against measurements", "RPA+rSE": -2.37, "RPA": -1.87, "r²SCAN+rVV10": -2.27, "rev-vdW-DF2": -1.6, "RPBE-D3": -0.78, "HSE06-D3": -2.13, "ωB97M-V": -2.26}], "agreement": {"margin": 0.05, "all methods": {"on_each_member's_sign": {"agree": 3, "disagree": 0}, "on_each_pair's_order": {"agree": 2, "disagree": 1}}, "RPA against RPA+rSE": {"on_each_member's_sign": {"agree": 3, "disagree": 0}, "on_each_pair's_order": {"agree": 3, "disagree": 0}, "mean_difference": 0.373, "mean_absolute_difference_as_percent_of_the_mean_size": 24.5, "mean_absolute_difference_in_changes_between_members_as_percent_of_their_mean_size": 14.0}, "r²SCAN+rVV10 against RPA+rSE": {"on_each_member's_sign": {"agree": 3, "disagree": 0}, "on_each_pair's_order": {"agree": 3, "disagree": 0}, "mean_difference": 0.01, "mean_absolute_difference_as_percent_of_the_mean_size": 5.9, "mean_absolute_difference_in_changes_between_members_as_percent_of_their_mean_size": 12.9}, "rev-vdW-DF2 against RPA+rSE": {"on_each_member's_sign": {"agree": 3, "disagree": 0}, "on_each_pair's_order": {"agree": 3, "disagree": 0}, "mean_difference": 0.433, "mean_absolute_difference_as_percent_of_the_mean_size": 28.4, "mean_absolute_difference_in_changes_between_members_as_percent_of_their_mean_size": 37.4}, "RPBE-D3 against RPA+rSE": {"on_each_member's_sign": {"agree": 3, "disagree": 0}, "on_each_pair's_order": {"agree": 2, "disagree": 1}, "mean_difference": 0.927, "mean_absolute_difference_as_percent_of_the_mean_size": 60.7, "mean_absolute_difference_in_changes_between_members_as_percent_of_their_mean_size": 63.7}, "HSE06-D3 against RPA+rSE": {"on_each_member's_sign": {"agree": 3, "disagree": 0}, "on_each_pair's_order": {"agree": 3, "disagree": 0}, "mean_difference": 0.0867, "mean_absolute_difference_as_percent_of_the_mean_size": 8.3, "mean_absolute_difference_in_changes_between_members_as_percent_of_their_mean_size": 17.5}, "ωB97M-V against RPA+rSE": {"on_each_member's_sign": {"agree": 3, "disagree": 0}, "on_each_pair's_order": {"agree": 3, "disagree": 0}, "mean_difference": 0.05, "mean_absolute_difference_as_percent_of_the_mean_size": 6.3, "mean_absolute_difference_in_changes_between_members_as_percent_of_their_mean_size": 10.5}}}]}